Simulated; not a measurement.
{"material": "I4/mmm SrO₂(001) on F-43m GaAs(100)", "family": "junctions of semiconductors and insulators", "design": {"substrate": "GaAs", "film": "SrO2", "fit": 1}, "method": "One abrupt interface between two stoichiometric slabs in vacuum, at 0 K, with the film strained to the substrate. Indices are on the axes of each space group's standard setting. Each crystal was relaxed beforehand in r²SCAN+rVV10 in VASP. The learned potential PET-MAD ranked its faces and endings, and with D3 chose the arrangement, and but for magnetic metals and some other magnets set the film's thinning and inner displacements and each slab's far face, which DFT holds as they are. r²SCAN+rVV10 in our DFT code (PAW, 480 eV, dipole correction) relaxed up to 6 Å on each side of the interface, and the same atoms of each slab alone, for up to three pairs of endings. The values are those of the pair with the highest work of separation less the cost of its two cuts, which is the potential's less what the bare slabs gain in DFT. Band edges are those of the unstrained bulk crystals in HSE06, plus any spin–orbit shift from r²SCAN in VASP, lined up by the atoms' potentials in each slab's middle, and followed to the interface along any field there.", "check_against_measurements": {"summary": "The valence offsets were compared with published measurements on 103 pairs, whatever face was measured, and the conduction offsets on 40, many of them derived from measured gaps. They were 0.91 and 0.93 eV off (root mean square). Half of the valence offsets were within 0.38 eV, but 19 missed by over 1 eV, and the worst by 3.9 eV. Sorted afterwards, those with a face that is said to be made neutral by a partly filled plane, or with a warning of a field, did no better than predicting no change, and those with a gap of over 6 eV were about 1.2 eV off. The work and the dipole are unchecked. About a fifth of the library was added after this comparison: most of its magnets, ordered alloys and semimetals, every crystal of over 24 atoms, and those with Pr, Nd or a noble gas.", "properties": {"valence offset": {"bar": "missed, with a mean error in a change of 0.92 eV, against a bar of 0.35 and 1.76 for predicting no change", "least_change_taken_as_resolved": "0.95 eV"}, "conduction offset": {"bar": "missed, with a mean error in a change of 0.70 eV, against a bar of 0.35 and 1.42 for predicting no change", "least_change_taken_as_resolved": "0.95 eV"}}}, "known_limit": "Our DFT code often warns that a k-mesh, which is shifted off Γ, lacks the crystal's symmetry. For 107 bulk crystals with that warning, the HSE06 gaps were within 0.1 eV of VASP's. Its effect on the slabs is untested.", "warnings": ["Nothing tests how far the two crystals would react in time, or whether this interface could be grown. Other faces, endings or oxygen contents can give very different values."], "caution": "Some of these results are doubtful; see the notes after them.", "substrate": {"formula": "GaAs", "space_group": "F-43m", "lattice_lengths_A": [5.65, 5.65, 5.65], "face": "(100)", "cells_in_the_ending": 2, "outer_planes_before_relaxing": "Ga, As₂ at 1.4 Å, Ga₂ at 2.8 Å", "on_the_relaxed_bare_face": "each element's outermost atom lies at a depth of 0.0 Å for Ga and 0.1 Å for As", "hse06_gap_eV": 1.31, "r2scan_rvv10_gap_without_spin_orbit_coupling_eV": 1.02, "spin_orbit_coupling_included": true, "bare_ionisation_energy_eV": 4.86, "bare_electron_affinity_eV": 3.55}, "film": {"formula": "SrO2", "space_group": "I4/mmm", "lattice_lengths_A": [3.532, 3.532, 6.64], "face": "(001)", "cells_in_the_ending": 1, "outer_planes_before_relaxing": "O, Sr at 0.7 Å, O at 1.5 Å", "on_the_relaxed_bare_face": "each element's outermost atom lies at a depth of 0.0 Å for O and 0.8 Å for Sr", "note": "The lattice lengths are the unstrained crystal's, and the bare levels the strained film's.", "hse06_gap_eV": 4.7, "r2scan_rvv10_gap_without_spin_orbit_coupling_eV": 3.46, "spin_orbit_coupling_included": true, "bare_ionisation_energy_eV": 6.01, "bare_electron_affinity_eV": 1.31}, "fit": "5 cells of SrO₂(001) on 4 of GaAs(100), with [2-10] along [01-1], in 63.8 Å² and 154 atoms; the film is strained by +1.2% and +1.2% in the plane and −0.4% along its normal", "values": {"valence_offset_eV": -2.5, "conduction_offset_eV": 0.9, "work_of_separation_J_per_m2": 0.9, "shortest_distance_across_A": 1.82, "interface_dipole_eV": -1.34, "alignment": "straddling (type I), with the lower conduction edge in GaAs and the higher valence edge in GaAs"}, "standard_errors": {}, "definitions": {"valence_offset_eV": "The film's valence edge less the substrate's.", "conduction_offset_eV": "The film's conduction edge less the substrate's.", "work_of_separation_J_per_m2": "The energy to part the interface into two relaxed slabs, with the film still strained.", "shortest_distance_across_A": "The shortest distance between an atom of the substrate and one of the film.", "interface_dipole_eV": "How far joining raises the film's levels against the substrate's, from where a common vacuum level puts them."}, "search": ["the learned potential PET-MAD, with D3's dispersion, relaxed 32 placings of 2 pairs of endings, and has a work of separation of 0.85 J/m² for this one", "GaAs(100) is made neutral by a partly filled outer plane, and ends, before relaxing and in 2 cells of its face, in Ga, As₂ at 1.4 Å, Ga₂ at 2.8 Å", "SrO₂ ends, before relaxing and in one cell of its face, in O, Sr at 0.7 Å, O at 1.5 Å"], "other_endings": ["in the same DFT with GaAs ending in As, Ga₂ at 1.4 Å, As₂ at 2.8 Å, which ranks 1.03 J/m² behind: valence offset −0.39 eV, conduction offset +3.01 eV, dipole −0.35 eV and work of separation 0.24 J/m², with a bare ionisation energy of 5.98 eV for GaAs and O–As nearest across (its joined cell's furthest atom, of Ga, moved 0.55 Å; less sure, for states deep in a bare slab's gap)"], "bonding": "shortest distance across 1.82 Å (O–Ga, the film's atom first); contacts within 1.17 times their covalent radii and 0.7 Å of both atoms' shortest: O–Ga 4.7 per nm² at 1.82–1.99 Å, O–As 1.6 per nm² at 1.89 Å, Sr–As 3.1 per nm² at 3.39–3.51 Å", "structure": {"cell_A": [[0.0, 7.99, 0.0], [-7.99, 0.0, 0.0], [0.0, 0.0, 53.76]], "symbols": "Ga As As Ga Ga As As Ga Ga As As Ga Ga As As Ga Ga As As Ga Ga As As Ga Ga As As Ga Ga As As Ga Ga As As Ga Ga As As Ga Ga As As Ga Ga As As Ga Ga As As Ga Ga As As Ga Ga As As Ga Ga As As Ga O Sr O O Sr O O Sr O O Sr O O Sr O O Sr O O Sr O O Sr O O Sr O O Sr O O Sr O O Sr O O Sr O O Sr O O Sr O O Sr O O Sr O O Sr O O Sr O O Sr O O Sr O O Sr O O Sr O O Sr O O Sr O O Sr O O Sr O O Sr O O Sr O O Sr O", "substrate_atoms": 64, "positions_from_the_learned_potential_A": [[-7.99, 7.99, 6.51], [-0.0, 5.7, 6.61], [-0.01, 2.29, 6.61], [-2.0, 5.99, 8.12], [-2.0, 2.0, 8.12], [-2.0, 3.99, 9.56], [-5.99, 3.99, 9.56], [-3.99, 3.99, 10.97], [-0.0, 3.99, 10.97], [-0.0, 5.99, 12.38], [-0.0, 2.0, 12.38], [-2.0, 5.99, 13.8], [-2.0, 2.0, 13.8], [-2.0, 3.99, 15.21], [-5.99, 3.99, 15.21], [-7.99, 0.0, 16.62], [-7.99, 3.99, 16.62], [-0.0, 5.99, 18.03], [-0.0, 2.0, 18.03], [-2.0, 5.99, 19.45], [-2.0, 2.0, 19.45], [-2.0, 3.99, 20.86], [-5.99, 3.99, 20.86], [-7.99, 0.02, 22.28], [-0.01, 3.96, 22.27], [-0.0, 5.98, 23.62], [-0.02, 2.0, 23.74], [-5.97, 1.98, 25.14], [-2.05, 2.09, 25.19], [-2.23, 4.13, 26.6], [-5.69, 3.98, 26.58], [-7.93, 4.38, 27.16], [-3.99, 3.99, 6.51], [-4.0, 1.71, 6.61], [-4.0, 6.28, 6.61], [-6.0, 2.0, 8.12], [-6.0, 5.99, 8.12], [-6.0, 7.99, 9.56], [-2.0, 7.99, 9.56], [-7.99, 0.0, 10.97], [-3.99, 0.0, 10.97], [-3.99, 2.0, 12.38], [-3.99, 5.99, 12.38], [-5.99, 2.0, 13.8], [-5.99, 5.99, 13.8], [-5.99, 0.0, 15.21], [-2.0, 0.0, 15.21], [-3.99, 3.99, 16.62], [-3.99, 0.0, 16.62], [-3.99, 2.0, 18.03], [-3.99, 5.99, 18.03], [-5.99, 2.0, 19.45], [-5.99, 5.99, 19.45], [-5.99, 0.0, 20.86], [-2.0, 0.0, 20.86], [-3.99, 4.0, 22.29], [-3.99, 0.02, 22.27], [-4.0, 2.0, 23.7], [-3.97, 6.01, 23.66], [-1.97, 6.07, 25.09], [-5.99, 5.93, 25.03], [-6.36, 7.9, 26.48], [-1.5, 0.08, 26.56], [-4.34, 7.25, 27.41], [-0.42, 2.55, 47.25], [-2.82, 3.35, 46.45], [-0.42, 2.55, 45.74], [-2.82, 3.36, 43.92], [-5.21, 4.16, 43.17], [-2.81, 3.36, 42.43], [-5.2, 4.16, 40.62], [-2.81, 3.36, 39.87], [-5.2, 4.16, 39.12], [-2.81, 3.36, 37.31], [-5.2, 4.16, 36.56], [-2.81, 3.36, 35.81], [-5.2, 4.16, 34.0], [-2.81, 3.37, 33.32], [-5.27, 4.23, 32.5], [-2.81, 3.38, 30.84], [-5.13, 3.99, 29.96], [-2.71, 3.37, 29.33], [-5.22, 4.15, 47.25], [-7.61, 4.95, 46.45], [-5.21, 4.15, 45.74], [-7.62, 4.96, 43.92], [-2.02, 5.76, 43.17], [-7.6, 4.96, 42.43], [-2.01, 5.76, 40.62], [-7.6, 4.96, 39.87], [-2.01, 5.76, 39.12], [-7.6, 4.96, 37.31], [-2.01, 5.76, 36.56], [-7.6, 4.96, 35.81], [-2.01, 5.76, 34.0], [-7.61, 4.98, 33.37], [-2.01, 5.76, 32.51], [-7.58, 4.88, 30.11], [-2.06, 5.84, 29.98], [-7.92, 5.5, 28.77], [-6.81, 7.34, 47.25], [-1.22, 0.15, 46.45], [-6.81, 7.35, 45.74], [-1.22, 0.16, 43.92], [-3.62, 0.96, 43.17], [-1.21, 0.16, 42.43], [-3.61, 0.96, 40.62], [-1.21, 0.16, 39.87], [-3.61, 0.96, 39.12], [-1.21, 0.16, 37.31], [-3.61, 0.96, 36.56], [-1.21, 0.16, 35.81], [-3.61, 0.96, 34.0], [-1.2, 0.16, 33.13], [-3.66, 0.91, 32.52], [-1.18, 0.19, 30.55], [-3.5, 1.07, 30.13], [-2.72, 7.83, 27.98], [-3.62, 0.95, 47.25], [-6.01, 1.75, 46.45], [-3.61, 0.96, 45.74], [-6.02, 1.76, 43.92], [-0.42, 2.56, 43.17], [-6.0, 1.76, 42.43], [-0.41, 2.56, 40.62], [-6.0, 1.76, 39.87], [-0.41, 2.56, 39.12], [-6.0, 1.76, 37.31], [-0.41, 2.56, 36.56], [-6.0, 1.76, 35.81], [-0.41, 2.56, 34.0], [-6.01, 1.76, 33.31], [-0.37, 2.66, 32.52], [-6.0, 1.77, 30.78], [-0.45, 2.44, 30.13], [-6.02, 1.71, 29.28], [-2.02, 5.74, 47.25], [-4.41, 6.55, 46.45], [-2.01, 5.75, 45.74], [-4.42, 6.56, 43.92], [-6.81, 7.35, 43.17], [-4.41, 6.55, 42.43], [-6.8, 7.35, 40.62], [-4.4, 6.55, 39.87], [-6.8, 7.35, 39.12], [-4.41, 6.55, 37.31], [-6.8, 7.35, 36.56], [-4.41, 6.55, 35.81], [-6.8, 7.35, 34.0], [-4.41, 6.55, 33.33], [-6.77, 7.28, 32.51], [-4.4, 6.69, 30.4], [-6.86, 7.42, 30.01], [-4.75, 6.2, 29.0]], "relaxed_positions_A": [[-7.99, 7.99, 6.51], [-0.0, 5.7, 6.61], [-0.01, 2.29, 6.61], [-2.0, 5.99, 8.12], [-2.0, 2.0, 8.12], [-2.0, 3.99, 9.56], [-5.99, 3.99, 9.56], [-3.99, 3.99, 10.97], [0.0, 3.99, 10.97], [0.0, 5.99, 12.38], [0.0, 2.0, 12.38], [-2.0, 5.99, 13.8], [-2.0, 2.0, 13.8], [-2.0, 3.99, 15.21], [-5.99, 3.99, 15.21], [-7.99, 0.0, 16.62], [-7.99, 3.99, 16.62], [0.0, 5.99, 18.03], [0.0, 2.0, 18.03], [-2.0, 5.99, 19.45], [-2.0, 2.0, 19.45], [-2.0, 3.99, 20.86], [-5.99, 3.99, 20.86], [-7.99, 0.03, 22.28], [-0.01, 3.96, 22.27], [-0.01, 5.98, 23.62], [-0.01, 2.0, 23.76], [-5.96, 1.97, 25.16], [-2.05, 2.1, 25.19], [-2.24, 4.15, 26.62], [-5.68, 3.99, 26.6], [-7.93, 4.41, 27.14], [-3.99, 3.99, 6.51], [-4.0, 1.71, 6.61], [-4.0, 6.28, 6.61], [-6.0, 2.0, 8.12], [-6.0, 5.99, 8.12], [-6.0, 7.99, 9.56], [-2.0, 7.99, 9.56], [-7.99, 0.0, 10.97], [-3.99, 0.0, 10.97], [-3.99, 2.0, 12.38], [-3.99, 5.99, 12.38], [-5.99, 2.0, 13.8], [-5.99, 5.99, 13.8], [-5.99, 0.0, 15.21], [-2.0, 0.0, 15.21], [-3.99, 3.99, 16.62], [-3.99, 0.0, 16.62], [-3.99, 2.0, 18.03], [-3.99, 5.99, 18.03], [-5.99, 2.0, 19.45], [-5.99, 5.99, 19.45], [-5.99, 0.0, 20.86], [-2.0, 0.0, 20.86], [-3.99, 4.0, 22.29], [-3.99, 0.01, 22.27], [-3.99, 2.0, 23.71], [-3.97, 6.02, 23.68], [-1.95, 6.11, 25.11], [-6.01, 5.94, 25.03], [-6.32, 7.89, 26.54], [-1.49, 0.1, 26.61], [-4.3, 7.08, 27.39], [-0.42, 2.54, 47.22], [-2.82, 3.34, 46.43], [-0.42, 2.55, 45.71], [-2.82, 3.36, 43.89], [-5.21, 4.15, 43.14], [-2.81, 3.35, 42.41], [-5.2, 4.15, 40.6], [-2.81, 3.35, 39.85], [-5.2, 4.15, 39.1], [-2.81, 3.35, 37.29], [-5.2, 4.15, 36.54], [-2.81, 3.35, 35.79], [-5.2, 4.15, 33.98], [-2.8, 3.36, 33.27], [-5.28, 4.23, 32.49], [-2.83, 3.34, 30.85], [-5.14, 3.96, 29.94], [-2.7, 3.37, 29.34], [-5.22, 4.14, 47.22], [-7.61, 4.94, 46.43], [-5.21, 4.15, 45.71], [-7.62, 4.95, 43.89], [-2.02, 5.75, 43.14], [-7.6, 4.95, 42.41], [-2.01, 5.75, 40.6], [-7.6, 4.95, 39.85], [-2.01, 5.75, 39.1], [-7.6, 4.95, 37.29], [-2.01, 5.75, 36.54], [-7.6, 4.95, 35.79], [-2.01, 5.75, 33.98], [-7.61, 4.97, 33.32], [-2.01, 5.74, 32.49], [-7.57, 4.86, 30.11], [-2.07, 5.84, 29.94], [-7.91, 5.5, 28.8], [-6.81, 7.34, 47.22], [-1.22, 0.15, 46.43], [-6.81, 7.34, 45.71], [-1.22, 0.16, 43.89], [-3.62, 0.96, 43.14], [-1.21, 0.16, 42.41], [-3.61, 0.96, 40.6], [-1.21, 0.16, 39.85], [-3.61, 0.96, 39.1], [-1.21, 0.16, 37.29], [-3.61, 0.96, 36.54], [-1.21, 0.16, 35.79], [-3.61, 0.96, 33.98], [-1.2, 0.15, 33.06], [-3.65, 0.88, 32.51], [-1.17, 0.18, 30.57], [-3.5, 1.06, 30.08], [-2.73, 7.78, 28.0], [-3.62, 0.94, 47.22], [-6.01, 1.75, 46.43], [-3.61, 0.95, 45.71], [-6.02, 1.76, 43.89], [-0.42, 2.55, 43.14], [-6.0, 1.75, 42.41], [-0.41, 2.55, 40.6], [-6.0, 1.76, 39.85], [-0.41, 2.55, 39.1], [-6.0, 1.75, 37.29], [-0.41, 2.55, 36.54], [-6.0, 1.75, 35.79], [-0.41, 2.55, 33.98], [-6.01, 1.75, 33.26], [-0.37, 2.66, 32.51], [-6.02, 1.76, 30.78], [-0.44, 2.43, 30.08], [-6.01, 1.7, 29.29], [-2.02, 5.74, 47.22], [-4.41, 6.54, 46.43], [-2.01, 5.75, 45.71], [-4.42, 6.55, 43.89], [-6.81, 7.35, 43.14], [-4.41, 6.55, 42.41], [-6.8, 7.35, 40.6], [-4.4, 6.55, 39.85], [-6.8, 7.35, 39.1], [-4.41, 6.55, 37.29], [-6.8, 7.35, 36.54], [-4.41, 6.55, 35.79], [-6.8, 7.35, 33.98], [-4.41, 6.54, 33.27], [-6.78, 7.26, 32.49], [-4.38, 6.72, 30.43], [-6.84, 7.41, 29.97], [-4.71, 6.15, 29.07]], "largest_force_eV_per_A": 0.068}, "notes_on_the_results": {"warnings": ["GaAs's bare levels, and so the dipole, are those of its partly filled plane, and may be far from a real surface's. So may the line-up, where the crystals hardly bond.", "The joined cell has rearranged, moving an atom of O in SrO₂ by 2.0 Å, and another search could end elsewhere.", "The crystals have begun to react or mix, and the values include that. These atoms have lost at least half of their shortest bonds to their own crystal, and are bonded to the other: 1 O of SrO₂ (from O to Ga)."]}, "run_times": ["structure search with the learned potential PET-MAD and D3 (154 atoms): 342 s on 16 vCPUs (AMD EPYC).", "r²SCAN+rVV10 potentials and edges of a bulk crystal in our DFT code, 2 runs (2 to 3 atoms): 7 to 9 s each on 16 vCPUs (Intel Xeon).", "HSE06 band edges of a bulk crystal in our DFT code, 2 runs (2 to 3 atoms): 8 to 11 s each on 16 vCPUs (Intel Xeon).", "r²SCAN+rVV10 relaxation of a slab in our DFT code, 5 runs (64 to 154 atoms): 53 to 498 s each on 16 vCPUs (AMD EPYC, Intel Xeon).", "r²SCAN+rVV10 single point of a slab in our DFT code, 5 runs (64 to 154 atoms): 60 to 1,037 s each on 16 vCPUs (AMD EPYC, Intel Xeon)."]}